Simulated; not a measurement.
{"material": "Fm-3m NbN(100) on Cmce Ba₂PdF₆(100)", "family": "metals on semiconductors and insulators", "design": {"substrate": "Ba2PdF6", "film": "NbN", "fit": 1}, "method": "One abrupt interface between two stoichiometric slabs in vacuum, at 0 K, with the film strained to the substrate. Indices are on the axes of each space group's standard setting. Each crystal was relaxed beforehand in r²SCAN+rVV10 in VASP. The learned potential PET-MAD ranked its faces and endings, and with D3 chose the arrangement, and but for magnetic metals and some other magnets set the film's thinning and inner displacements and each slab's far face, which DFT holds as they are. r²SCAN+rVV10 in our DFT code (PAW, 480 eV, dipole correction) relaxed up to 6 Å on each side of the interface, and the same atoms of each slab alone, for up to three pairs of endings. The values are those of the pair with the highest work of separation less the cost of its two cuts, which is the potential's less what the bare slabs gain in DFT. Band edges are those of the unstrained bulk crystals in HSE06, plus any spin–orbit shift from r²SCAN in VASP, lined up by the atoms' potentials in each slab's middle, and followed to the interface along any field there.", "check_against_measurements": {"summary": "The barriers were compared with published measurements on 249 pairs, whatever face was measured and with a pair's two barriers related by its measured gap, and were 0.45 eV off for electrons and 0.53 for holes (root mean square), with the largest misses on wide gaps. Their differences between two substrates under one metal beat predicting none, though for electrons only narrowly without the gaps of over 5 eV, but those between two metals on one substrate didn't: they were 0.44 eV off against 0.38, though 70% of those measured at 0.2 eV or more had the right sign. The works were compared with those of 62 pairs, mostly from liquid drops on ceramics or glass and then raised by 28% (the median by which the solid metals' calculated surface energies exceed their liquids' measured surface tensions), and were 0.76 J/m² too high on average, most of all on nitrides, SiC and diamond, and their differences were worse than predicting none (1.04 against 0.54 J/m²). The dipole is unchecked. Where two metals' barriers were calculated to differ by 0.65 eV or more, the measured difference was typically a third of that, so a ranking of metals is the calculation's, and may not hold in real contacts. The 25 electron barriers that were calculated at 0.6 eV or less, with 1.5 eV or more for holes, were 0.5 eV too low on average. About a fifth of the library was added after this comparison: most of its magnets, ordered alloys and semimetals, every crystal of over 24 atoms, and those with Pr, Nd or a noble gas. Eleven electron barriers with those metals, seven of them Cr's, were then 0.77 eV off, or 0.43 without Cr on BN, which was 2.2 eV too low. Three more were stopped unfinished.", "properties": {"electron barrier": {"bar": "missed, with an error in a change of substrate of 0.63 eV, against a bar of 0.40 and 1.31 for predicting no change", "least_change_taken_as_resolved": "0.65 eV"}, "hole barrier": {"bar": "missed, with an error in a change of substrate of 0.80 eV, against a bar of 0.40 and 1.71 for predicting no change", "least_change_taken_as_resolved": "0.8 eV"}}, "failed": {"a barrier's change between two metals on one substrate": "an error of 0.44 eV, against a bar of 0.40 and 0.38 for predicting no change", "work of separation": "an error in a change of 1.04 J/m², against a bar of 0.45 and 0.54 for predicting no change"}}, "known_limit": "Against measurements of liquid metals on crystals with a gap, this method's works of separation did worse than predicting no change. They are those of ideal, clean faces, and can be many times the measured ones, above all on diamond, SiC and nitrides. Our DFT code often warns that a k-mesh, which is shifted off Γ, lacks the crystal's symmetry. For 107 bulk crystals with that warning, the HSE06 gaps were within 0.1 eV of VASP's. Its effect on the slabs is untested.", "warnings": ["Nothing tests how far the two crystals would react in time, or whether this interface could be grown. Other faces, endings or oxygen contents can give very different values."], "caution": "Some of these results are doubtful; see the notes after them.", "substrate": {"formula": "Ba2PdF6", "space_group": "Cmce", "lattice_lengths_A": [17.05, 6.141, 6.14], "face": "(100)", "cells_in_the_ending": 1, "outer_planes_before_relaxing": "F₂, Ba₂ at 1.5 Å, F₄ at 2.9 Å (the cut goes through a plane of F₄, and leaves it partly filled, with F₂)", "on_the_relaxed_bare_face": "each element's outermost atom lies at a depth of 0.0 Å for F, 1.2 Å for Ba and 3.9 Å for Pd", "hse06_gap_eV": 4.02, "r2scan_rvv10_gap_without_spin_orbit_coupling_eV": 2.19, "spin_orbit_coupling_included": true, "bare_ionisation_energy_eV": 7.62, "bare_electron_affinity_eV": 3.6}, "film": {"formula": "NbN", "space_group": "Fm-3m", "lattice_lengths_A": [4.404, 4.404, 4.404], "face": "(100)", "cells_in_the_ending": 1, "outer_planes_before_relaxing": "NbN, NbN at 2.2 Å", "on_the_relaxed_bare_face": "each element's outermost atom lies at a depth of 0.0 Å for N and 0.3 Å for Nb", "note": "The lattice lengths are the unstrained crystal's, and the bare levels the strained film's.", "bare_work_function_eV": 3.19}, "fit": "4 cells of NbN(100) on 1 of Ba₂PdF₆(100), with [01-1] along [001], in 37.7 Å² and 102 atoms; the film is strained by −1.4% and −1.4% in the plane and +0.8% along its normal", "values": {"electron_barrier_eV": 1.22, "hole_barrier_eV": 2.81, "work_of_separation_J_per_m2": 1.31, "shortest_distance_across_A": 2.11, "interface_dipole_eV": -1.63}, "standard_errors": {}, "definitions": {"electron_barrier_eV": "The substrate's conduction edge less the Fermi level.", "hole_barrier_eV": "The Fermi level less the substrate's valence edge.", "work_of_separation_J_per_m2": "The energy to part the interface into two relaxed slabs, with the film still strained.", "shortest_distance_across_A": "The shortest distance between an atom of the substrate and one of the film.", "interface_dipole_eV": "How far joining raises the film's levels against the substrate's, from where a common vacuum level puts them."}, "search": ["the learned potential PET-MAD, with D3's dispersion, relaxed 32 placings, and has a work of separation of 1.31 J/m² for this one", "Ba₂PdF₆ ends, before relaxing and in one cell of its face, in F₂, Ba₂ at 1.5 Å, F₄ at 2.9 Å (the cut goes through a plane of F₄, and leaves it partly filled, with F₂)", "NbN ends, before relaxing and in one cell of its face, in NbN, NbN at 2.2 Å"], "other_endings": [], "bonding": "shortest distance across 2.11 Å (Nb–F, the film's atom first); contacts within 1.17 times their covalent radii and 0.7 Å of both atoms' shortest: Nb–F 5.3 per nm² at 2.11–2.12 Å, N–Ba 5.3 per nm² at 3.29 Å", "structure": {"cell_A": [[6.14, 0.0, 0.0], [0.0, 6.141, 0.0], [0.0, 0.0, 51.84]], "symbols": "F F Ba Ba F F F F Pd Pd F F F F Ba Ba F F F F Ba Ba F F F F Pd Pd F F F F Ba Ba F F F F Ba Ba F F F F Pd Pd F F F F Ba Ba F F Nb N Nb N Nb N Nb N Nb N Nb N Nb N Nb N Nb N Nb N Nb N Nb N Nb N Nb N Nb N Nb N Nb N Nb N Nb N Nb N Nb N Nb N Nb N Nb N", "substrate_atoms": 54, "positions_from_the_learned_potential_A": [[4.66, 4.65, 6.74], [1.49, 1.49, 6.73], [3.07, 6.14, 7.95], [0.01, 3.07, 7.96], [4.07, 4.06, 9.36], [5.14, 1.0, 9.3], [2.09, 2.08, 9.36], [1.0, 5.14, 9.3], [3.07, 3.07, 10.74], [0.0, 0.0, 10.71], [2.08, 2.09, 12.12], [0.99, 5.16, 12.12], [4.06, 4.05, 12.12], [5.15, 0.98, 12.12], [3.07, 0.0, 13.45], [0.0, 3.07, 13.45], [4.6, 1.57, 14.98], [1.53, 1.5, 14.98], [1.53, 4.57, 14.98], [4.6, 4.64, 14.98], [3.07, 3.07, 16.51], [0.0, 0.0, 16.51], [4.06, 0.98, 17.84], [5.15, 4.05, 17.84], [2.08, 5.16, 17.84], [0.99, 2.09, 17.84], [3.07, 0.0, 19.25], [0.0, 3.07, 19.25], [2.08, 5.16, 20.65], [0.99, 2.09, 20.65], [4.06, 0.98, 20.65], [5.15, 4.05, 20.65], [3.07, 3.07, 21.98], [0.0, 0.0, 21.98], [4.6, 4.64, 23.51], [1.53, 4.57, 23.51], [1.53, 1.5, 23.51], [4.6, 1.57, 23.51], [3.07, 0.0, 25.04], [0.0, 3.07, 25.04], [4.19, 4.19, 26.54], [5.16, 1.0, 26.46], [2.22, 2.22, 26.26], [1.0, 5.17, 26.47], [3.11, 3.11, 27.78], [0.05, 0.05, 27.85], [2.02, 2.03, 29.05], [1.07, 5.25, 29.33], [3.96, 3.97, 29.39], [5.24, 1.08, 29.31], [3.17, 0.11, 30.36], [0.1, 3.18, 30.36], [1.85, 1.86, 31.79], [5.02, 5.03, 31.77], [0.4, 0.23, 44.82], [5.0, 1.77, 45.11], [5.0, 1.77, 42.89], [0.39, 0.24, 42.69], [0.39, 0.23, 40.52], [5.0, 1.77, 40.52], [4.99, 1.96, 38.42], [0.22, 0.26, 38.23], [0.24, 0.25, 35.96], [4.99, 1.93, 36.16], [4.9, 1.86, 34.03], [0.34, 0.36, 33.76], [3.47, 0.23, 44.82], [1.93, 1.77, 45.11], [1.93, 1.77, 42.89], [3.46, 0.24, 42.69], [3.46, 0.23, 40.52], [1.93, 1.77, 40.52], [1.75, 1.8, 38.4], [3.45, 0.42, 38.22], [3.45, 0.39, 35.94], [1.77, 1.79, 36.15], [1.88, 1.89, 33.9], [3.38, 0.32, 33.7], [0.4, 3.3, 44.82], [5.0, 4.84, 45.11], [5.0, 4.84, 42.89], [0.39, 3.31, 42.69], [0.39, 3.3, 40.52], [5.0, 4.84, 40.52], [4.82, 4.86, 38.4], [0.38, 3.5, 38.22], [0.38, 3.46, 35.94], [4.84, 4.86, 36.15], [4.95, 4.97, 33.9], [0.31, 3.4, 33.7], [3.47, 3.3, 44.82], [1.93, 4.84, 45.11], [1.93, 4.84, 42.89], [3.46, 3.31, 42.69], [3.46, 3.3, 40.52], [1.93, 4.84, 40.52], [1.92, 5.03, 38.42], [3.29, 3.33, 38.22], [3.31, 3.32, 35.95], [1.92, 5.0, 36.17], [1.84, 4.92, 34.03], [3.41, 3.43, 33.72]], "relaxed_positions_A": [[4.66, 4.65, 6.74], [1.49, 1.49, 6.73], [3.07, 6.14, 7.95], [0.01, 3.07, 7.96], [4.07, 4.06, 9.36], [5.14, 1.0, 9.3], [2.09, 2.08, 9.36], [1.0, 5.14, 9.3], [3.07, 3.07, 10.74], [0.0, 0.0, 10.71], [2.08, 2.09, 12.12], [0.99, 5.16, 12.12], [4.06, 4.05, 12.12], [5.15, 0.98, 12.12], [3.07, 0.0, 13.45], [0.0, 3.07, 13.45], [4.6, 1.57, 14.98], [1.53, 1.5, 14.98], [1.53, 4.57, 14.98], [4.6, 4.64, 14.98], [3.07, 3.07, 16.51], [0.0, 0.0, 16.51], [4.06, 0.98, 17.84], [5.15, 4.05, 17.84], [2.08, 5.16, 17.84], [0.99, 2.09, 17.84], [3.07, 0.0, 19.25], [0.0, 3.07, 19.25], [2.08, 5.16, 20.65], [0.99, 2.09, 20.65], [4.06, 0.98, 20.65], [5.15, 4.05, 20.65], [3.07, 3.07, 21.98], [0.0, 0.0, 21.98], [4.6, 4.64, 23.51], [1.53, 4.57, 23.51], [1.53, 1.5, 23.51], [4.6, 1.57, 23.51], [3.07, 0.0, 25.04], [0.0, 3.07, 25.04], [4.24, 4.24, 26.57], [5.12, 1.03, 26.39], [2.31, 2.31, 26.16], [1.03, 5.13, 26.39], [3.12, 3.13, 27.75], [0.06, 0.06, 27.83], [2.0, 2.01, 28.94], [1.14, 5.26, 29.35], [3.92, 3.93, 29.4], [5.25, 1.15, 29.35], [3.2, 0.14, 30.35], [0.13, 3.21, 30.35], [1.84, 1.86, 31.75], [4.98, 4.99, 31.76], [0.31, 0.32, 44.76], [4.92, 1.85, 45.05], [4.91, 1.85, 42.83], [0.31, 0.32, 42.63], [0.3, 0.32, 40.46], [4.91, 1.85, 40.46], [4.98, 1.93, 38.34], [0.22, 0.23, 38.2], [0.23, 0.24, 35.95], [4.98, 1.92, 36.08], [4.89, 1.85, 33.98], [0.31, 0.33, 33.7], [3.38, 0.32, 44.76], [1.85, 1.85, 45.05], [1.84, 1.85, 42.83], [3.38, 0.32, 42.63], [3.37, 0.32, 40.46], [1.84, 1.85, 40.46], [1.75, 1.77, 38.31], [3.44, 0.39, 38.18], [3.44, 0.38, 35.91], [1.77, 1.78, 36.08], [1.85, 1.86, 33.87], [3.36, 0.31, 33.63], [0.31, 3.39, 44.76], [4.92, 4.92, 45.05], [4.91, 4.92, 42.83], [0.31, 3.39, 42.63], [0.3, 3.39, 40.46], [4.91, 4.92, 40.46], [4.81, 4.84, 38.31], [0.37, 3.46, 38.18], [0.37, 3.46, 35.91], [4.83, 4.85, 36.08], [4.92, 4.93, 33.87], [0.3, 3.38, 33.63], [3.38, 3.39, 44.76], [1.85, 4.92, 45.05], [1.84, 4.92, 42.83], [3.38, 3.39, 42.63], [3.37, 3.39, 40.46], [1.84, 4.92, 40.46], [1.92, 4.99, 38.34], [3.29, 3.3, 38.18], [3.3, 3.32, 35.92], [1.91, 4.99, 36.08], [1.84, 4.91, 33.98], [3.38, 3.4, 33.65]], "largest_force_eV_per_A": 0.053}, "notes_on_the_results": {"warnings": ["Ba₂PdF₆'s bare levels, and so the dipole, are those of its partly filled plane, and may be far from a real surface's. So may the line-up, where the crystals hardly bond."]}, "run_times": ["structure search with the learned potential PET-MAD and D3 (102 atoms): 221 s on 16 vCPUs (Intel Xeon).", "r²SCAN+rVV10 potentials and edges of a bulk crystal in our DFT code (18 atoms): 8 s on 16 vCPUs (AMD EPYC).", "HSE06 band edges of a bulk crystal in our DFT code (18 atoms): 13 s on 16 vCPUs (AMD EPYC).", "r²SCAN+rVV10 relaxation of a slab in our DFT code, 3 runs (48 to 102 atoms): 84 to 1,301 s each on 16 vCPUs (AMD EPYC, Intel Xeon).", "r²SCAN+rVV10 single point of a slab in our DFT code, 3 runs (48 to 102 atoms): 38 to 358 s each on 16 vCPUs (AMD EPYC)."]}